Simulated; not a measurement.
{"material": "I-42d CuGaS₂(101) on F-43m HoAuSn(110)", "family": "junctions of semiconductors and insulators", "design": {"substrate": "HoAuSn", "film": "CuGaS2", "fit": 1}, "method": "One abrupt interface between two stoichiometric slabs in vacuum, at 0 K, with the film strained to the substrate. Indices are on the axes of each space group's standard setting. Each crystal was relaxed beforehand in r²SCAN+rVV10 in VASP. The learned potential PET-MAD ranked its faces and endings, and with D3 chose the arrangement, and but for magnetic metals and some other magnets set the film's thinning and inner displacements and each slab's far face, which DFT holds as they are. r²SCAN+rVV10 in our DFT code (PAW, 480 eV, dipole correction) relaxed up to 6 Å on each side of the interface, and the same atoms of each slab alone, for up to three pairs of endings. The values are those of the pair with the highest work of separation less the cost of its two cuts, which is the potential's less what the bare slabs gain in DFT. Band edges are those of the unstrained bulk crystals in HSE06, plus any spin–orbit shift from r²SCAN in VASP, lined up by the atoms' potentials in each slab's middle, and followed to the interface along any field there.", "check_against_measurements": {"summary": "The valence offsets were compared with published measurements on 103 pairs, whatever face was measured, and the conduction offsets on 40, many of them derived from measured gaps. They were 0.91 and 0.93 eV off (root mean square). Half of the valence offsets were within 0.38 eV, but 19 missed by over 1 eV, and the worst by 3.9 eV. Sorted afterwards, those with a face that is said to be made neutral by a partly filled plane, or with a warning of a field, did no better than predicting no change, and those with a gap of over 6 eV were about 1.2 eV off. The work and the dipole are unchecked. About a fifth of the library was added after this comparison: most of its magnets, ordered alloys and semimetals, every crystal of over 24 atoms, and those with Pr, Nd or a noble gas.", "properties": {"valence offset": {"bar": "missed, with a mean error in a change of 0.92 eV, against a bar of 0.35 and 1.76 for predicting no change", "least_change_taken_as_resolved": "0.95 eV"}, "conduction offset": {"bar": "missed, with a mean error in a change of 0.70 eV, against a bar of 0.35 and 1.42 for predicting no change", "least_change_taken_as_resolved": "0.95 eV"}}}, "known_limit": "Where our DFT code holds a lanthanide's 4f shell in the core, it uses pslibrary's PAW files with an added f projector. That projector was set by agreement with VASP, so a repeat in VASP isn't wholly independent. Our DFT code often warns that a k-mesh, which is shifted off Γ, lacks the crystal's symmetry. For 107 bulk crystals with that warning, the HSE06 gaps were within 0.1 eV of VASP's. Its effect on the slabs is untested.", "warnings": ["The 4f electrons of Ho are held in the core, as for a trivalent atom, by pslibrary's PAW files with an added f projector that was set by agreement with VASP.", "Nothing tests how far the two crystals would react in time, or whether this interface could be grown. Other faces, endings or oxygen contents can give very different values."], "caution": "Some of these results are doubtful; see the notes after them.", "substrate": {"formula": "HoAuSn", "space_group": "F-43m", "lattice_lengths_A": [6.638, 6.638, 6.638], "face": "(110)", "cells_in_the_ending": 1, "outer_planes_before_relaxing": "HoAuSn, HoAuSn at 2.3 Å", "on_the_relaxed_bare_face": "each element's outermost atom lies at a depth of 0.0 Å for Sn, 0.2 Å for Ho and 0.3 Å for Au", "hse06_gap_eV": 0.04, "r2scan_rvv10_gap_without_spin_orbit_coupling_eV": 0.12, "spin_orbit_coupling_included": true, "bare_ionisation_energy_eV": 3.95, "bare_electron_affinity_eV": 3.91}, "film": {"formula": "CuGaS2", "space_group": "I-42d", "lattice_lengths_A": [5.306, 5.306, 10.462], "face": "(101)", "cells_in_the_ending": 1, "outer_planes_before_relaxing": "S, Ga at 0.6 Å, S at 1.2 Å, Ga at 1.8 Å", "on_the_relaxed_bare_face": "each element's outermost atom lies at a depth of 0.0 Å for S, 1.1 Å for Ga and 2.8 Å for Cu", "note": "The lattice lengths are the unstrained crystal's, and the bare levels the strained film's.", "hse06_gap_eV": 2.18, "r2scan_rvv10_gap_without_spin_orbit_coupling_eV": 1.28, "spin_orbit_coupling_included": true, "bare_ionisation_energy_eV": 6.15, "bare_electron_affinity_eV": 3.96}, "fit": "3 cells of CuGaS₂(101) on 3 of HoAuSn(110), with [11-1] along [001], in 93.5 Å² and 210 atoms; the film is strained by +3.1% and −2.9% in the plane and +0.3% along its normal", "values": {"valence_offset_eV": -1.21, "conduction_offset_eV": 0.93, "work_of_separation_J_per_m2": 1.36, "shortest_distance_across_A": 2.47, "interface_dipole_eV": 0.98, "alignment": "straddling (type I), with the lower conduction edge in HoAuSn and the higher valence edge in HoAuSn"}, "standard_errors": {}, "definitions": {"valence_offset_eV": "The film's valence edge less the substrate's.", "conduction_offset_eV": "The film's conduction edge less the substrate's.", "work_of_separation_J_per_m2": "The energy to part the interface into two relaxed slabs, with the film still strained.", "shortest_distance_across_A": "The shortest distance between an atom of the substrate and one of the film.", "interface_dipole_eV": "How far joining raises the film's levels against the substrate's, from where a common vacuum level puts them."}, "search": ["the learned potential PET-MAD, with D3's dispersion, relaxed 32 placings of 2 pairs of endings, and has a work of separation of 1.33 J/m² for this one", "HoAuSn ends, before relaxing and in one cell of its face, in HoAuSn, HoAuSn at 2.3 Å", "CuGaS₂ ends, before relaxing and in one cell of its face, in S, Ga at 0.6 Å, S at 1.2 Å, Ga at 1.8 Å", "the potential has no spin, and was given Y in place of Ho"], "other_endings": ["in the same DFT with CuGaS₂ ending in Cu, S at 0.6 Å, Cu at 1.2 Å, S at 1.8 Å, which ranks 0.13 J/m² behind: valence offset −1.69 eV, conduction offset +0.45 eV, dipole +0.24 eV and work of separation 1.25 J/m², with a bare ionisation energy of 5.89 eV for CuGaS₂ and Cu–Au nearest across (its joined cell's furthest atom, of Cu, moved 1.77 Å; less sure, for next to no gap in the joined cell, a rearranged joined cell and the start of a reaction or of mixing)"], "bonding": "shortest distance across 2.47 Å (Ga–Au, the film's atom first); contacts within 1.17 times their covalent radii and 0.7 Å of both atoms' shortest: Ga–Au 2.1 per nm² at 2.47 Å, S–Au 1.1 per nm² at 2.56 Å, S–Sn 1.1 per nm² at 2.68 Å, S–Ho 6.4 per nm² at 2.73–3.08 Å, Ga–Sn 1.1 per nm² at 2.91 Å, Ga–Ho 2.1 per nm² at 3.29–3.44 Å", "structure": {"cell_A": [[0.0, 6.638, 0.0], [-14.081, 0.0, 0.0], [0.0, 0.0, 60.48]], "symbols": "Ho Au Sn Ho Au Sn Ho Au Sn Ho Au Sn Ho Au Sn Ho Au Sn Ho Au Sn Ho Au Sn Ho Au Sn Ho Au Sn Ho Au Sn Ho Au Sn Ho Au Sn Ho Au Sn Ho Au Sn Ho Au Sn Ho Au Sn Ho Au Sn Ho Au Sn Ho Au Sn Ho Au Sn Ho Au Sn Ho Au Sn Ho Au Sn Ho Au Sn Ho Au Sn Ho Au Sn Ho Au Sn Ho Au Sn Ho Au Sn Cu S Cu S Ga S Ga S Cu S Cu S Ga S Ga S Cu S Cu S Ga S Ga S Cu S Cu S Ga S Ga S Cu S Cu S Ga S Ga S Cu S Cu S Ga S Ga S Cu S Cu S Ga S Ga S Cu S Cu S Ga S Ga S Cu S Cu S Ga S Ga S Cu S Cu S Ga S Ga S Cu S Cu S Ga S Ga S Cu S Cu S Ga S Ga S Cu S Cu S Ga S Ga S Cu S Cu S Ga S Ga S Cu S Cu S Ga S Ga S", "substrate_atoms": 90, "positions_from_the_learned_potential_A": [[-7.04, 3.34, 7.44], [-9.39, 1.53, 7.42], [-7.04, 6.6, 7.24], [-9.39, 0.02, 9.76], [-7.04, 5.0, 9.79], [-9.39, 3.35, 9.77], [-7.04, 3.32, 12.16], [-9.39, 1.66, 12.16], [-7.04, 0.0, 12.16], [-9.39, 0.0, 14.5], [-7.04, 4.98, 14.5], [-9.39, 3.32, 14.5], [-7.04, 3.32, 16.85], [-9.39, 1.66, 16.85], [-7.04, 0.0, 16.85], [-9.39, 0.0, 19.2], [-7.04, 4.98, 19.2], [-9.39, 3.32, 19.2], [-7.04, 3.32, 21.54], [-9.39, 1.66, 21.54], [-7.04, 0.0, 21.54], [-9.39, 0.0, 23.89], [-7.04, 4.98, 23.89], [-9.39, 3.32, 23.89], [-7.02, 3.33, 26.19], [-9.38, 1.64, 26.27], [-7.05, 0.08, 26.17], [-9.53, 0.23, 28.82], [-7.18, 5.31, 28.42], [-9.38, 3.55, 28.39], [-2.35, 3.34, 7.44], [-4.69, 1.53, 7.42], [-2.35, 6.6, 7.24], [-4.69, 0.02, 9.76], [-2.35, 5.0, 9.79], [-4.69, 3.35, 9.77], [-2.35, 3.32, 12.16], [-4.69, 1.66, 12.16], [-2.35, 0.0, 12.16], [-4.69, 0.0, 14.5], [-2.35, 4.98, 14.5], [-4.69, 3.32, 14.5], [-2.35, 3.32, 16.85], [-4.69, 1.66, 16.85], [-2.35, 0.0, 16.85], [-4.69, 0.0, 19.2], [-2.35, 4.98, 19.2], [-4.69, 3.32, 19.2], [-2.35, 3.32, 21.54], [-4.69, 1.66, 21.54], [-2.35, 0.0, 21.54], [-4.69, 0.0, 23.89], [-2.35, 4.98, 23.89], [-4.69, 3.32, 23.89], [-2.29, 3.17, 26.21], [-4.68, 1.56, 26.38], [-2.35, 6.48, 26.41], [-4.54, 0.14, 29.04], [-2.46, 4.7, 28.66], [-4.99, 3.48, 28.61], [-11.74, 3.34, 7.44], [-0.0, 1.53, 7.42], [-11.74, 6.6, 7.24], [-14.08, 0.02, 9.76], [-11.73, 5.0, 9.79], [-0.0, 3.35, 9.77], [-11.73, 3.32, 12.16], [0.0, 1.66, 12.16], [-11.73, 0.0, 12.16], [0.0, 0.0, 14.5], [-11.73, 4.98, 14.5], [0.0, 3.32, 14.5], [-11.73, 3.32, 16.85], [0.0, 1.66, 16.85], [-11.73, 0.0, 16.85], [0.0, 0.0, 19.2], [-11.73, 4.98, 19.2], [0.0, 3.32, 19.2], [-11.73, 3.32, 21.54], [0.0, 1.66, 21.54], [-11.73, 0.0, 21.54], [0.0, 0.0, 23.89], [-11.73, 4.98, 23.89], [0.0, 3.32, 23.89], [-11.8, 3.19, 26.12], [-0.01, 1.43, 26.44], [-11.73, 6.6, 26.25], [-0.12, 6.46, 29.08], [-11.76, 4.86, 28.36], [-13.88, 3.15, 28.64], [-13.4, 4.3, 52.71], [-12.58, 2.42, 53.24], [-0.2, 1.67, 52.03], [-0.18, 6.01, 51.75], [-11.5, 2.58, 51.28], [-10.95, 0.41, 50.58], [-12.81, 5.87, 49.97], [-12.34, 3.69, 49.41], [-0.14, 2.54, 48.79], [-13.78, 0.37, 48.23], [-1.56, 5.85, 47.6], [-10.48, 1.47, 47.04], [-12.37, 0.33, 46.43], [-2.49, 0.36, 45.85], [-13.76, 3.64, 45.25], [-13.3, 1.46, 44.67], [-1.09, 0.29, 44.04], [-10.04, 2.54, 43.48], [-11.91, 1.37, 42.85], [-2.05, 1.41, 42.3], [-13.33, 4.71, 41.68], [-12.84, 2.52, 41.1], [-0.64, 1.38, 40.5], [-0.18, 5.83, 39.92], [-11.44, 2.45, 39.29], [-11.0, 0.27, 38.74], [-12.87, 5.75, 38.1], [-12.4, 3.58, 37.55], [-0.21, 2.45, 36.94], [-13.8, 0.26, 36.36], [-1.59, 5.74, 35.8], [-10.49, 1.39, 35.12], [-12.4, 0.3, 34.54], [-2.64, 0.2, 34.11], [-13.79, 3.66, 33.37], [-13.46, 1.47, 32.9], [-1.25, 0.27, 32.35], [-10.28, 2.57, 31.44], [-12.46, 1.9, 30.85], [-2.17, 1.22, 30.47], [-4.01, 6.51, 52.71], [-3.2, 4.63, 53.24], [-4.89, 3.88, 52.03], [-4.87, 1.58, 51.75], [-2.12, 4.8, 51.28], [-1.57, 2.63, 50.58], [-3.42, 1.44, 49.97], [-2.95, 5.9, 49.41], [-4.83, 4.76, 48.79], [-4.39, 2.59, 48.23], [-6.26, 1.42, 47.6], [-1.09, 3.68, 47.04], [-2.98, 2.55, 46.43], [-7.19, 2.57, 45.85], [-4.38, 5.86, 45.25], [-3.92, 3.67, 44.67], [-5.78, 2.5, 44.04], [-0.66, 4.75, 43.48], [-2.52, 3.59, 42.85], [-6.74, 3.63, 42.3], [-3.94, 0.28, 41.68], [-3.45, 4.74, 41.1], [-5.34, 3.59, 40.5], [-4.88, 1.41, 39.92], [-2.05, 4.66, 39.29], [-1.62, 2.49, 38.74], [-3.48, 1.32, 38.1], [-3.01, 5.79, 37.55], [-4.9, 4.66, 36.94], [-4.41, 2.47, 36.36], [-6.31, 1.32, 35.76], [-1.11, 3.59, 35.18], [-2.94, 2.39, 34.64], [-7.26, 2.4, 33.97], [-4.38, 5.5, 33.47], [-3.79, 3.43, 32.81], [-5.64, 2.16, 32.37], [-0.6, 4.85, 31.64], [-2.47, 3.59, 30.89], [-6.64, 3.1, 30.63], [-8.71, 2.09, 52.71], [-7.89, 0.2, 53.24], [-9.58, 6.1, 52.03], [-9.56, 3.8, 51.75], [-6.81, 0.37, 51.28], [-6.26, 4.84, 50.58], [-8.12, 3.65, 49.97], [-7.65, 1.48, 49.41], [-9.52, 0.33, 48.79], [-9.08, 4.8, 48.23], [-10.95, 3.64, 47.6], [-5.78, 5.89, 47.04], [-7.68, 4.76, 46.43], [-11.88, 4.79, 45.85], [-9.07, 1.43, 45.25], [-8.61, 5.88, 44.67], [-10.48, 4.71, 44.04], [-5.35, 0.32, 43.48], [-7.22, 5.8, 42.85], [-11.44, 5.84, 42.3], [-8.64, 2.5, 41.68], [-8.15, 0.31, 41.1], [-10.03, 5.81, 40.5], [-9.57, 3.62, 39.92], [-6.74, 0.24, 39.29], [-6.31, 4.7, 38.74], [-8.18, 3.54, 38.1], [-7.7, 1.36, 37.55], [-9.6, 0.23, 36.94], [-9.11, 4.68, 36.36], [-10.99, 3.56, 35.74], [-5.88, 5.75, 35.18], [-7.76, 4.61, 34.48], [-11.91, 4.76, 34.0], [-9.21, 1.37, 33.14], [-8.64, 5.79, 32.69], [-10.59, 4.74, 32.15], [-5.25, 6.62, 31.69], [-7.18, 5.51, 30.89], [-11.58, 6.2, 30.55]], "relaxed_positions_A": [[-7.04, 3.34, 7.44], [-9.39, 1.53, 7.42], [-7.04, 6.6, 7.24], [-9.39, 0.02, 9.76], [-7.04, 5.0, 9.79], [-9.39, 3.35, 9.77], [-7.04, 3.32, 12.16], [-9.39, 1.66, 12.16], [-7.04, 0.0, 12.16], [-9.39, 0.0, 14.5], [-7.04, 4.98, 14.5], [-9.39, 3.32, 14.5], [-7.04, 3.32, 16.85], [-9.39, 1.66, 16.85], [-7.04, 0.0, 16.85], [-9.39, 0.0, 19.2], [-7.04, 4.98, 19.2], [-9.39, 3.32, 19.2], [-7.04, 3.32, 21.54], [-9.39, 1.66, 21.54], [-7.04, 0.0, 21.54], [-9.39, 0.0, 23.89], [-7.04, 4.98, 23.89], [-9.39, 3.32, 23.89], [-7.07, 3.31, 26.16], [-9.42, 1.65, 26.24], [-7.05, 0.1, 26.12], [-9.53, 0.21, 28.75], [-7.17, 5.32, 28.34], [-9.39, 3.64, 28.28], [-2.35, 3.34, 7.44], [-4.69, 1.53, 7.42], [-2.35, 6.6, 7.24], [-4.69, 0.02, 9.76], [-2.35, 5.0, 9.79], [-4.69, 3.35, 9.77], [-2.35, 3.32, 12.16], [-4.69, 1.66, 12.16], [-2.35, 0.0, 12.16], [-4.69, 0.0, 14.5], [-2.35, 4.98, 14.5], [-4.69, 3.32, 14.5], [-2.35, 3.32, 16.85], [-4.69, 1.66, 16.85], [-2.35, 0.0, 16.85], [-4.69, 0.0, 19.2], [-2.35, 4.98, 19.2], [-4.69, 3.32, 19.2], [-2.35, 3.32, 21.54], [-4.69, 1.66, 21.54], [-2.35, 0.0, 21.54], [-4.69, 0.0, 23.89], [-2.35, 4.98, 23.89], [-4.69, 3.32, 23.89], [-2.31, 3.17, 26.24], [-4.69, 1.59, 26.33], [-2.38, 6.5, 26.34], [-4.48, 0.17, 29.01], [-2.47, 4.81, 28.59], [-4.93, 3.58, 28.37], [-11.74, 3.34, 7.44], [-0.0, 1.53, 7.42], [-11.74, 6.6, 7.24], [-14.08, 0.02, 9.76], [-11.73, 5.0, 9.79], [-0.0, 3.35, 9.77], [-11.73, 3.32, 12.16], [0.0, 1.66, 12.16], [-11.73, 0.0, 12.16], [0.0, 0.0, 14.5], [-11.73, 4.98, 14.5], [0.0, 3.32, 14.5], [-11.73, 3.32, 16.85], [0.0, 1.66, 16.85], [-11.73, 0.0, 16.85], [0.0, 0.0, 19.2], [-11.73, 4.98, 19.2], [0.0, 3.32, 19.2], [-11.73, 3.32, 21.54], [0.0, 1.66, 21.54], [-11.73, 0.0, 21.54], [0.0, 0.0, 23.89], [-11.73, 4.98, 23.89], [0.0, 3.32, 23.89], [-11.81, 3.2, 26.14], [-0.04, 1.45, 26.42], [-11.75, 6.61, 26.22], [-0.17, 6.43, 29.07], [-11.79, 4.89, 28.33], [-13.92, 3.18, 28.62], [-13.35, 4.33, 52.68], [-12.53, 2.45, 53.21], [-0.15, 1.71, 52.0], [-0.13, 6.04, 51.72], [-11.45, 2.62, 51.25], [-10.9, 0.45, 50.54], [-12.76, 5.9, 49.94], [-12.29, 3.73, 49.38], [-0.09, 2.58, 48.76], [-13.73, 0.41, 48.2], [-1.51, 5.88, 47.56], [-10.43, 1.5, 47.01], [-12.32, 0.37, 46.4], [-2.44, 0.39, 45.82], [-13.71, 3.68, 45.21], [-13.25, 1.49, 44.63], [-1.04, 0.32, 44.01], [-9.99, 2.57, 43.45], [-11.86, 1.41, 42.82], [-2.0, 1.45, 42.26], [-13.28, 4.74, 41.65], [-12.79, 2.56, 41.07], [-0.59, 1.41, 40.46], [-0.13, 5.86, 39.88], [-11.39, 2.49, 39.26], [-10.95, 0.31, 38.7], [-12.82, 5.78, 38.07], [-12.35, 3.61, 37.52], [-0.16, 2.48, 36.9], [-13.75, 0.29, 36.32], [-1.54, 5.78, 35.75], [-10.43, 1.42, 35.08], [-12.35, 0.33, 34.5], [-2.6, 0.24, 34.07], [-13.74, 3.69, 33.36], [-13.41, 1.51, 32.86], [-1.23, 0.37, 32.29], [-10.23, 2.59, 31.37], [-12.44, 1.93, 30.79], [-2.17, 1.38, 30.43], [-3.96, 6.54, 52.68], [-3.15, 4.66, 53.21], [-4.84, 3.92, 52.0], [-4.82, 1.62, 51.72], [-2.06, 4.83, 51.25], [-1.52, 2.66, 50.54], [-3.37, 1.48, 49.94], [-2.9, 5.94, 49.38], [-4.78, 4.79, 48.76], [-4.34, 2.62, 48.2], [-6.21, 1.46, 47.56], [-1.04, 3.71, 47.01], [-2.93, 2.58, 46.4], [-7.14, 2.61, 45.82], [-4.33, 5.89, 45.21], [-3.87, 3.7, 44.63], [-5.73, 2.54, 44.01], [-0.61, 4.78, 43.45], [-2.47, 3.62, 42.82], [-6.69, 3.66, 42.26], [-3.89, 0.32, 41.65], [-3.4, 4.77, 41.07], [-5.29, 3.63, 40.46], [-4.83, 1.44, 39.88], [-2.0, 4.7, 39.26], [-1.57, 2.52, 38.7], [-3.43, 1.36, 38.07], [-2.96, 5.82, 37.52], [-4.85, 4.69, 36.9], [-4.36, 2.51, 36.32], [-6.26, 1.36, 35.71], [-1.06, 3.63, 35.16], [-2.9, 2.43, 34.6], [-7.2, 2.43, 33.91], [-4.35, 5.54, 33.46], [-3.74, 3.48, 32.78], [-5.57, 2.21, 32.29], [-0.49, 4.94, 31.65], [-2.42, 3.84, 30.86], [-6.52, 3.08, 30.48], [-8.66, 2.12, 52.68], [-7.84, 0.24, 53.21], [-9.53, 6.13, 52.0], [-9.51, 3.83, 51.72], [-6.76, 0.4, 51.25], [-6.21, 4.87, 50.54], [-8.07, 3.69, 49.94], [-7.6, 1.51, 49.38], [-9.47, 0.37, 48.76], [-9.03, 4.83, 48.2], [-10.9, 3.67, 47.56], [-5.73, 5.92, 47.01], [-7.63, 4.79, 46.4], [-11.83, 4.82, 45.82], [-9.02, 1.46, 45.21], [-8.56, 5.92, 44.63], [-10.43, 4.75, 44.01], [-5.3, 0.36, 43.45], [-7.17, 5.83, 42.82], [-11.39, 5.87, 42.26], [-8.59, 2.53, 41.65], [-8.1, 0.34, 41.07], [-9.98, 5.84, 40.46], [-9.52, 3.65, 39.88], [-6.69, 0.27, 39.26], [-6.26, 4.73, 38.7], [-8.13, 3.57, 38.07], [-7.65, 1.4, 37.52], [-9.55, 0.27, 36.9], [-9.06, 4.72, 36.32], [-10.94, 3.59, 35.7], [-5.84, 5.79, 35.16], [-7.7, 4.64, 34.45], [-11.85, 4.79, 33.96], [-9.15, 1.41, 33.1], [-8.56, 5.8, 32.64], [-10.53, 4.76, 32.1], [-5.2, 6.63, 31.65], [-7.12, 5.53, 30.81], [-11.53, 6.22, 30.49]], "largest_force_eV_per_A": 0.06}, "notes_on_the_results": {"warnings": ["r²SCAN all but closes HoAuSn's gap, so its edges are less sure."]}, "run_times": ["structure search with the learned potential PET-MAD and D3 (210 atoms): 407 s on 16 vCPUs (AMD EPYC).", "r²SCAN+rVV10 potentials and edges of a bulk crystal in our DFT code, 2 runs (3 to 8 atoms): 5 to 7 s each on 16 vCPUs (AMD EPYC).", "HSE06 band edges of a bulk crystal in our DFT code (3 atoms): 20 s on 16 vCPUs (AMD EPYC).", "HSE06 band edges of a bulk crystal in our DFT code (8 atoms): 11 s on 16 vCPUs (AMD EPYC).", "r²SCAN+rVV10 relaxation of a slab in our DFT code, 2 runs (210 atoms): 1,021 to 1,353 s each on 60 vCPUs (Intel Xeon).", "r²SCAN+rVV10 single point of a slab in our DFT code, 2 runs (210 atoms): 255 to 276 s each on 60 vCPUs (Intel Xeon).", "r²SCAN+rVV10 relaxation of a slab in our DFT code, 3 runs (90 to 120 atoms): 189 to 435 s each on 16 vCPUs (Intel Xeon).", "r²SCAN+rVV10 single point of a slab in our DFT code, 3 runs (90 to 120 atoms): 109 to 210 s each on 16 vCPUs (Intel Xeon)."]}